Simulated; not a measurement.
{"formula": "La4NiGa", "space_group": "C2/c", "property": "Bader charges", "method": {"name": "r²SCAN, with Bader's analysis of the density", "program": "our DFT code", "known_error": "In our tests on over 100 crystals, our DFT code's and VASP's mean charges of an element differed by 0.01 e in the median, and by about 0.3 e at most, in perchlorates, where our DFT code's match a calculation with all the electrons."}, "notes": ["Sites are numbered by element in the order of the structure's list, and are given only where an element's atoms differ by 0.05 e or more.", "A Bader charge is not an oxidation state: in a salt it's usually smaller, and in an alloy it also counts how the atoms share the space.", "Our own script averages the atoms' charges, and gives any maximum of the density on a bond between two like atoms of a non-metal or metalloid to those atoms.", "Electrons between the atoms, as in an electride, count as an atom's unless the density has a maximum there."], "structure": {"cell": {"a": 8.98, "b": 14.266, "c": 6.395, "beta": 120.64}, "sites": [["La", "8f", 0.1223, 0.1916, 0.0836], ["La", "8f", 0.2282, 0.4348, 0.3253], ["Ni", "4e", 0, 0.0079, 0.25], ["Ga", "4e", 0, 0.621, 0.25]], "relaxed_in": "r²SCAN", "starting_structure": "a guess, made by putting other elements into a known structure and scaling its cell"}, "values": {"mean_charges_e": {"La": 0.77, "Ni": -1.37, "Ga": -1.69}, "charges_of_unlike_sites_e": {"La1": 0.7, "La2": 0.84}, "mean_basin_volumes_Å3": {"La": 29.9, "Ni": 22.6, "Ga": 34.0}}, "ground_state": {"method": "r²SCAN", "program": "our DFT code", "energy_above_hull_meV_per_atom": 47, "magnetic_order": "none"}, "run_times": {"this_property": ["Our DFT code, r²SCAN single point with Bader charges (12 atoms, 288 k-points): 31 s on 16 vCPUs (Intel Xeon)."]}}